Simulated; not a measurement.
{"property": "nucleation of a metal on a surface: a small cluster, flat against heaped", "metal": "Ag", "atoms": 4, "substrate": "Mo(110)", "series": ["Ag clusters on Mo(110), by the number of atoms", "Clusters of 4 atoms on Mo(110), by the metal", "Clusters of 4 Ag atoms, by the substrate"], "slab": "The slab was cut from the bulk crystal, and its lowest 48 atoms are held. Its cell has 96 atoms.", "method": "Plane-wave PAW DFT, with a dipole correction, a 3×3 k-mesh and 0.15 eV of Gaussian smearing, from which the energies are extrapolated to none. r²SCAN+rVV10 (cutoff 450 eV) chose the structures. RPBE (420 eV) and PBEsol (420 eV) relaxed those again wherever they give a value, with no wider search. Each of these has its own lattice constant. In the DFT code each final energy had a search for lower electronic states with collinear spins, which doesn't try every magnetic order. There is no spin–orbit, zero-point or thermal term, and no vibrations were calculated. The free atom is in each method's lowest state, which needn't be the real atom's.", "search": "The learned potentials PET-MAD-S v1.6.0 and PET-OMat-S v1.0.0 (with D3) relaxed 200 random, grown and altered starts, and any that split or came within 4.3 Å of its periodic image was dropped. r²SCAN+rVV10 at 450 eV on a 2×2 k-mesh shifted off Γ began to relax 12 of their low structures, and went on with 5, of which 2 had the full settings. A potential also chose some of the relaxations' steps, but every structure here ends on DFT's own forces (at most 0.06 eV/Å, or 0.08 in the other relaxed methods).", "definitions": "A cluster is heaped if an atom sits on top of others, or stands over 1.2 Å above one and clearly further from the slab, so an upright one counts. Any other is called flat, and can be tilted, puckered or even three-dimensional. Either may be a saddle. One under which a bond of the slab has parted counts apart, as reacted. Reactions, alloying and defects weren't searched for. But for their difference, the energies are of the lower of flat and heaped, and a positive binding is a gain.", "known_errors": "This method missed our own marks against measurements. In r²SCAN+rVV10, dimers' binding on metals had a median error of 47% (0.09 eV; always guessing the measured median gives 34%), too strong in 6 of 14, with the right sign in 10 of 11 changes over 0.1 eV. Lone atoms' binding, nearly all on metals, had a median error of 26% (0.53 eV; always guessing the measured median gives 15%), too strong in 21 of 26, with the right sign in 48 of 62 changes over 0.1 eV. Whether the flat cluster of six is the lower gave the observed wetting in 50 of 59 pairs, and wrongly said 'wets' in 9 and 'does not wet' in 0, while guessing that metals alone are wetted gets 50. No nitride, silica or passivated face was among these. A search of twice the effort from another seed, on 25 random pairs of this sort, ended over 0.1 eV lower for 8 of 129 structures and as much higher for 1 (by at most 1.2 eV, or 11% of that one's binding against free atoms). It found 6 forms that the first hadn't, and missed 3. With a denser mesh (and a metal one layer thicker) or a wider sheet, the binding per atom of 12 clusters of four against free atoms moved by at most 0.09 eV (2%). Heaped less flat moved by at most 0.11 eV (10% of its mean size), but for one case whose new search missed the lowest heap, by 2.0 eV.", "energies_eV": {"heaped less flat, for the whole cluster (positive if flat is lower)": {"r²SCAN+rVV10": 1.07, "RPBE": 0.79, "PBEsol": 1.05}, "binding per atom, against lone adatoms": {"r²SCAN+rVV10": 0.15, "RPBE": 0.04, "PBEsol": 0.16}, "binding of the last atom, against a lone adatom": {"r²SCAN+rVV10": 0.26, "RPBE": 0.09, "PBEsol": 0.27}, "energy per atom over the bulk metal": {"r²SCAN+rVV10": -0.05, "RPBE": -0.28, "PBEsol": -0.11}, "binding per atom, against free atoms": {"r²SCAN+rVV10": 3.22, "RPBE": 2.3, "PBEsol": 3.2}, "binding against two clusters, of 2 and 2 atoms": {"r²SCAN+rVV10": 0.35, "RPBE": 0.09, "PBEsol": 0.37}}, "agreement_on_the_sign": {"heaped less flat, for the whole cluster (positive if flat is lower)": "all 3 methods agree", "binding per atom, against lone adatoms": "too close to tell, as a value is within 0.04 eV of zero"}, "structures_in_r²SCAN+rVV10": {"surface_cell_ang": [[10.89, -7.7], [7.26, 10.27]], "flat": {"shape": "planar", "raised_atoms": 0, "distances_between_neighbours_ang": [2.86, 2.86, 2.9, 2.97, 2.97], "each_atom's_nearest_in_the_slab_ang": ["Mo 2.74, Mo 2.84, Mo 3.03", "Mo 2.74, Mo 2.84, Mo 3.04", "Mo 2.72, Mo 2.81, Mo 3.11", "Mo 2.72, Mo 2.81, Mo 3.10"], "heights_over_the_clean_slab's_highest_atom_but_H_ang": [2.28, 2.28, 2.24, 2.24], "largest_move_of_a_slab_atom_but_H_ang": 0.05, "bader_charge_e": -0.88, "atoms'_Hirshfeld_moments_muB": [0.0, 0.0, 0.0, 0.0], "moment_of_the_cell_muB": 0.0, "work_function_eV": 4.33, "binding_within_the_cluster_lifted_off_and_frozen_eV": 4.54, "binding_of_that_frozen_cluster_to_the_slab_eV": 8.33, "distance_to_its_periodic_image_ang": 8.3, "atoms_from_its_middle_ang": ["Ag -1.44 0.20 0.02", "Ag 1.44 -0.20 0.02", "Ag 0.46 2.49 -0.02", "Ag -0.46 -2.49 -0.02"], "nearest_slab_atoms_ang": ["Mo -0.46 1.30 -2.29", "Mo 0.47 -1.31 -2.29", "Mo 1.39 3.89 -2.27", "Mo -1.37 -3.90 -2.27", "Mo 2.30 1.31 -2.23", "Mo -2.29 -1.32 -2.23", "Mo -3.17 1.27 -2.22", "Mo 3.18 -1.28 -2.22", "Mo -1.36 3.85 -2.22", "Mo 1.37 -3.86 -2.22"]}, "heaped": {"shape": "three-dimensional", "raised_atoms": 1, "distances_between_neighbours_ang": [2.72, 2.72, 2.72, 2.92, 2.92, 3.02], "each_atom's_nearest_in_the_slab_ang": ["Mo 2.75, Mo 2.80, Mo 3.14, Mo 3.14", "Mo 2.75, Mo 2.80, Mo 3.14, Mo 3.14", "Mo 4.51", "Mo 2.80, Mo 2.80, Mo 2.93"], "heights_over_the_clean_slab's_highest_atom_but_H_ang": [2.25, 2.25, 4.38, 2.27], "largest_move_of_a_slab_atom_but_H_ang": 0.05, "bader_charge_e": -0.7, "atoms'_Hirshfeld_moments_muB": [0.0, 0.0, 0.0, 0.0], "moment_of_the_cell_muB": 0.0, "work_function_eV": 4.38, "binding_within_the_cluster_lifted_off_and_frozen_eV": 4.11, "binding_of_that_frozen_cluster_to_the_slab_eV": 7.69, "distance_to_its_periodic_image_ang": 9.6, "atoms_from_its_middle_ang": ["Ag 1.54 0.76 -0.54", "Ag -0.20 -1.71 -0.54", "Ag 0.04 -0.03 1.59", "Ag -1.37 0.97 -0.52"], "nearest_slab_atoms_ang": ["Mo 0.71 -0.50 -2.84", "Mo -2.06 -0.52 -2.78", "Mo -0.19 2.12 -2.78", "Mo -1.14 -3.08 -2.79", "Mo 2.53 2.10 -2.79", "Mo -2.92 2.07 -2.74", "Mo 1.58 -3.05 -2.74", "Mo 3.41 -0.47 -2.74"]}}, "lone_adatom": {"binding_against_the_free_atom_eV": {"r²SCAN+rVV10": 3.07, "RPBE": 2.25, "PBEsol": 3.04}, "in_r²SCAN+rVV10": {"each_atom's_nearest_in_the_slab_ang": ["Mo 2.73, Mo 2.73, Mo 3.09, Mo 3.10"], "heights_over_the_clean_slab's_highest_atom_but_H_ang": [2.19], "largest_move_of_a_slab_atom_but_H_ang": 0.04, "bader_charge_e": -0.24, "atoms'_Hirshfeld_moments_muB": [0.0], "moment_of_the_cell_muB": 0.0, "work_function_eV": 4.55}}, "free_atom's_unpaired_electrons": {"r²SCAN+rVV10": 1.0, "RPBE": 1.0, "PBEsol": 1.0}, "bulk_metal_cohesive_energy_eV": {"r²SCAN+rVV10": 3.17, "RPBE": 2.02, "PBEsol": 3.09}, "clean_slab_in_r²SCAN+rVV10": {"work_function_eV": 4.75}, "other_runs": "Those of the lone adatom, the clean slab and the other references are in this pair's record of two atoms, and each smaller cluster's in its own.", "run_times": ["search for a cluster's structures on the learned potential PET-MAD-S v1.6.0 (100 atoms): 216 s on 8 vCPUs (Intel Xeon).", "search for a cluster's structures on the learned potential PET-OMat-S v1.0.0 (100 atoms): 243 s on 8 vCPUs (AMD EPYC).", "r²SCAN+rVV10 points of a first look at a cluster (first steps chosen on PET-MAD-S v1.6.0, corrected to them), in the DFT code, 5 runs (100 atoms): 158 to 439 s each on 8 vCPUs (AMD EPYC, AMD EPYC 9755).", "r²SCAN+rVV10 points of a first look at a cluster (first steps chosen on PET-OMat-S v1.0.0, corrected to them), in the DFT code, 7 runs (100 atoms): 147 to 350 s each on 8 vCPUs (AMD EPYC, AMD EPYC 9755).", "r²SCAN+rVV10 points that relax a cluster (first steps chosen on PET-OMat-S v1.0.0, corrected to them), in the DFT code (100 atoms): 206 s on 8 vCPUs (AMD EPYC).", "r²SCAN+rVV10 points that relax a cluster (first steps chosen on PET-MAD-S v1.6.0, corrected to them), in the DFT code, 4 runs (100 atoms): 92 to 204 s each on 8 vCPUs (AMD EPYC, AMD EPYC 9755).", "r²SCAN+rVV10 points that relax a cluster, with the search for lower states (first steps chosen on PET-MAD-S v1.6.0, corrected to them), in the DFT code, 2 runs (100 atoms): 1,045 to 1,072 s each on 32 vCPUs (AMD EPYC 9755).", "RPBE points that relax a cluster, with the search for lower states (first steps chosen on PET-MAD-S v1.6.0, corrected to them), in the DFT code, 2 runs (100 atoms): 242 to 789 s each on 32 vCPUs (AMD EPYC, AMD EPYC 9755).", "PBEsol points that relax a cluster, with the search for lower states (first steps chosen on PET-MAD-S v1.6.0, corrected to them), in the DFT code, 2 runs (100 atoms): 265 to 503 s each on 32 vCPUs (AMD EPYC 9755, Intel Xeon).", "r²SCAN+rVV10 single points of a cluster lifted off its slab, with the search for lower states, in the DFT code, 2 runs (4 atoms): 91 to 257 s each on 8 vCPUs (AMD EPYC 9755)."]}